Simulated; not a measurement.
{"property": "ideal tensile strength", "host": "Ti2N", "host_structure": "anti-rutile-type", "load": "tension along [1 0 0]", "series": ["Ideal strengths of anti-rutile-type Ti2N", "The ideal strength of anti-rutile-type crystals in tension along [1 0 0]"], "definition": "The crystal is stretched along [1 0 0], which is z, with its atoms and the other five stresses relaxed. The x axis is along [0 1 0]. The ideal strength is the first peak of the true stress against the engineering strain, along a path that keeps the cell's periodicity and the symmetry that the load leaves. It is an upper bound for a crystal with no defects, and real ones usually fail far below it.", "method": "r²SCAN, PBEsol and RPBE each relaxed the crystal and followed its own path, in VASP 6.6.1 (a patched build), in a cell of 6 atoms with 1,372 k-points and Methfessel–Paxton smearing of 0.2 eV. All values are from plane waves to 600 eV and the PAW datasets Ti_sv_GW and N_GW_new. Stresses were corrected for the basis's Pulay stress. An optimiser of ours relaxed whatever the load's symmetry leaves free, until what was left should change the stress by about 1% or 0.02 GPa, though a point, even the peak, can be some 6% high where the crystal is about to give way. The highest point was then nudged, within that symmetry, and relaxed again more tightly. A fall of under 2% or 0.12 GPa isn't counted as a peak. The peak is the highest calculated point, so its strain can be off by half a step, and its stress can be about 2% low. The runs had no spin, and at the highest stress a start from parallel moments found no lower state. r²SCAN's path was tested near its highest stress, and further back if it was unstable there. The test took the phonons by finite displacements (Phonopy), at the 4 wavevectors of a supercell of 24 atoms with 125 k-points, and long waves in every direction from the elastic constants under that stress. It misses instabilities at other wavevectors, and any that has healed by that strain. Wavevectors are in the conventional cell's reciprocal vectors. There is no spin–orbit coupling, zero-point motion or temperature.", "known_errors": "On the cases calculated so far, the main method missed its check against published measurements, most of them taken from abstracts or at second hand: the limit in tension should be at least the strength of the best whiskers, nanowires and sheets, and was 2.4 times that at the median of 31 axes. But it was over 10% below in 5, mostly fcc metals along [1 1 0], whose measurements are themselves doubtful. Over all, the order was right in 84% of the pairs whose measurements differ by over 30%. In a sample of cases, a finer k-mesh with less smearing moved most peaks by under 1%, but several metals' by up to 7%. Where a curve pauses, the mesh can also decide whether that pause counts as the first peak, and so change the value severalfold. Single points in a second code, our DFT code, on the same structures gave most peak stresses within 2%, and all over 1 GPa within 6%. A metal's first slope is less certain than its peak. ", "peak_stress_GPa": {"r2SCAN": 30.1, "PBEsol": 30.8, "RPBE": 25.5}, "agreement": "The methods span 5.3 GPa, or 18% of their mean size.", "strain_at_the_peak_percent": {"r2SCAN": 30.0, "PBEsol": 27.5, "RPBE": 30.0}, "how_the_path_ends": {"r2SCAN, PBEsol and RPBE": "The stress passes through a smooth peak."}, "earlier_instability": "In r²SCAN no tested phonon or long wave is clearly unstable at a strain of 22.5%, where the stress is 96% of its highest.", "peak_stress_over_modulus_under_this_load_r2SCAN": 0.21, "unstrained_crystal": {"space_group": "P4_2/mnm (136)", "conventional_cell_to_which_the_indices_refer": {"r2SCAN": {"a_ang": 4.935, "c_ang": 3.022}, "PBEsol": {"a_ang": 4.903, "c_ang": 3.003}, "RPBE": {"a_ang": 4.985, "c_ang": 3.052}}, "modulus_under_this_load_from_the_elastic_constants_r2SCAN_GPa": 144, "the_same_from_a_parabola_through_the_path's_first_three_points_r2SCAN_GPa": 155, "structure_r2SCAN": {"cell_ang": [[0.0, 0.0, 4.935], [4.935, 0.0, 0.0], [0.0, 3.022, 0.0]], "atoms_ang": ["Ti 1.465 0.000 1.465", "Ti 3.469 0.000 3.469", "Ti 3.933 1.511 1.002", "Ti 1.002 1.511 3.933", "N 0.000 0.000 0.000", "N 2.467 1.511 2.467"]}}, "path_r2SCAN": {"columns": ["strain_percent", "stress_GPa", "energy_meV_per_atom", "volume_change_percent", "strain_along_x_percent", "strain_along_y_percent", "the_Ti–N_bond_that_stretches_most_ang"], "rows": ["0.0 | -0.02 | 0.0 | 0.0 | 0.0 | 0.0 | 2.072", "1.0 | 1.59 | 0.6 | 0.3 | -0.6 | -0.1 | 2.078", "2.5 | 4.22 | 3.9 | 0.6 | -1.5 | -0.3 | 2.092", "5.0 | 8.99 | 16.2 | 1.4 | -2.7 | -0.8 | 2.121", "7.5 | 13.8 | 37.1 | 2.3 | -3.7 | -1.2 | 2.155", "10.0 | 18.1 | 66.0 | 3.3 | -4.5 | -1.7 | 2.194", "12.5 | 21.9 | 101.7 | 4.5 | -5.1 | -2.1 | 2.236", "15.0 | 24.7 | 142.9 | 5.7 | -5.7 | -2.5 | 2.284", "17.5 | 26.8 | 188.0 | 7.0 | -6.2 | -2.9 | 2.336", "20.0 | 28.2 | 235.6 | 8.5 | -6.3 | -3.5 | 2.395", "22.5 | 29.1 | 285.2 | 10.1 | -6.5 | -3.9 | 2.455", "25.0 | 29.8 | 336.0 | 11.9 | -6.6 | -4.2 | 2.512", "27.5 | 30.0 | 387.4 | 13.6 | -6.6 | -4.6 | 2.572", "30.0 | 30.1 | 438.8 | 15.3 | -6.9 | -4.8 | 2.625", "32.5 | 30.0 | 490.0 | 17.0 | -7.1 | -5.0 | 2.679", "35.0 | 29.7 | 540.6 | 18.5 | -7.4 | -5.1 | 2.73", "37.5 | 29.4 | 590.5 | 20.1 | -7.9 | -5.2 | 2.777"]}, "tests_of_stability_r2SCAN": {"columns": ["strain_percent", "lowest_phonon", "stiffness_of_the_softest_long_wave_GPa"], "rows": ["22.5 | 3.81 THz at q = (0.5, 0.5, 0.25) | 27.8"]}, "path_PBEsol_strain_percent_and_stress_GPa": "0.0 0.02; 1.0 1.87; 2.5 4.79; 5.0 9.69; 7.5 14.3; 10.0 18.5; 12.5 22.0; 15.0 25.0; 17.5 27.3; 20.0 28.9; 22.5 30.1; 25.0 30.5; 27.5 30.8; 30.0 30.5; 32.5 30.5; 35.0 30.3; 37.5 30.0", "path_RPBE_strain_percent_and_stress_GPa": "0.0 0.01; 1.0 1.62; 2.5 4.13; 5.0 8.34; 7.5 12.4; 10.0 16.0; 12.5 19.0; 15.0 21.1; 17.5 22.8; 20.0 23.9; 22.5 24.6; 25.0 25.0; 27.5 25.3; 30.0 25.5; 32.5 25.5; 35.0 25.4; 37.5 25.1; 40.0 24.8", "at_the_highest_stress_r2SCAN": {"space_group": "Pnnm (58)", "stresses_xx_yy_zz_yz_xz_xy_GPa_tension_positive": [0.03, 0.01, 30.1, 0.0, 0.0, 0.0], "bonds_in_the_cell_with_their_lengths_unstrained_and_here_ang": ["4 Ti–N: 2.07 to 2.62", "8 Ti–N: 2.07 to 2.01"], "structure": {"cell_ang": [[0.0, 0.0, 6.415], [4.595, 0.0, 0.0], [0.0, 2.877, 0.0]], "atoms_ang": ["Ti 1.194 0.000 2.338", "Ti 3.402 0.000 4.077", "Ti 3.491 1.439 0.870", "Ti 1.104 1.439 5.545", "N 0.000 0.000 0.000", "N 2.298 1.439 3.208"]}}, "run_times": ["r²SCAN relaxation of the crystal, in VASP (6 atoms): 435 s on 32 vCPUs (AMD EPYC).", "r²SCAN relaxations along the path, in VASP, 2 runs (6 atoms): 1,127 to 1,258 s each on 32 vCPUs (Intel Xeon).", "r²SCAN single point at the peak, and a trial of moments, in VASP (6 atoms): 376 s on 32 vCPUs (Intel Xeon).", "r²SCAN phonons and stiffness of the unstrained crystal, in VASP (24 atoms): 3,327 s on 32 vCPUs (AMD EPYC).", "r²SCAN phonons and stiffness of the strained crystal, in VASP (24 atoms): 3,400 s on 32 vCPUs (Intel Xeon).", "PBEsol relaxation of the crystal, in VASP (6 atoms): 79 s on 32 vCPUs (Intel Xeon).", "PBEsol relaxations along the path, in VASP, 2 runs (6 atoms): 197 to 1,257 s each on 32 vCPUs (AMD EPYC, Intel Xeon).", "RPBE relaxation of the crystal, in VASP (6 atoms): 100 s on 32 vCPUs (AMD EPYC).", "RPBE relaxations along the path, in VASP, 2 runs (6 atoms): 504 to 1,236 s each on 32 vCPUs (AMD EPYC)."]}